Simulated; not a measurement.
{"series": "Mg clusters on Ta(110)", "what_changes": "the number of atoms", "about": "These values are gathered from the members' own records, and the series may have further members that aren't given here. A pair of members is compared in the methods that have both. The methods disagree on it if two put it in opposite orders, each by more than any stated margin, and it's otherwise too close to tell if one is within that margin. Signs are counted likewise. A percentage is null where the mean size is within the margin. Agreement between methods doesn't show that they're right.", "quantities": [{"quantity": "binding of the last atom, against a lone adatom, in eV", "methods_and_checks": ["Slab DFT in our DFT code, on the lowest flat and heaped clusters that a search with learned potentials and DFT found. Each semilocal method relaxed those, and any hybrid's or VASP's values are single points. A positive binding is a gain. One that breaks or much stretches a bond of the slab counts as reacted, and is used only where no other was found, or where most clusters react. A cluster is heaped if an atom sits on top of others, or stands over 1.2 Å above one and clearly further from the slab, so an upright one counts. Any other is called flat, and can be tilted, puckered or even three-dimensional. Either may be a saddle. This method missed our own marks against measurements. In r²SCAN+rVV10, dimers' binding on metals had a median error of 47% (0.09 eV; always guessing the measured median gives 34%), too strong in 6 of 14, with the right sign in 10 of 11 changes over 0.1 eV. Lone atoms' binding, nearly all on metals, had a median error of 26% (0.53 eV; always guessing the measured median gives 15%), too strong in 21 of 26, with the right sign in 48 of 62 changes over 0.1 eV. Whether the flat cluster of six is the lower gave the observed wetting in 50 of 59 pairs, and wrongly said 'wets' in 9 and 'does not wet' in 0, while guessing that metals alone are wetted gets 50. No nitride, silica or passivated face was among these. The search can miss a form's lowest cluster, and the slab, its mesh or a sheet's cell can be too small. A search of twice the effort from another seed, on 25 random pairs whose surface mostly stays intact, ended over 0.1 eV lower for 8 of 129 structures and as much higher for 1 (by at most 1.2 eV, or 11% of that one's binding against free atoms). It found 6 forms that the first hadn't, and missed 3. With a denser mesh (and a metal one layer thicker) or a wider sheet, the binding per atom of 12 clusters of four against free atoms moved by at most 0.09 eV (2%). Heaped less flat moved by at most 0.11 eV (10% of its mean size), but for one case whose new search missed the lowest heap, by 2.0 eV."], "members": [{"member": "2 atoms", "r²SCAN+rVV10": -0.05, "RPBE": -0.03, "PBEsol": -0.03}, {"member": "3 atoms", "r²SCAN+rVV10": -0.09, "RPBE": -0.04, "PBEsol": -0.04}, {"member": "4 atoms", "note": "Its own record lists doubts.", "r²SCAN+rVV10": -0.05, "RPBE": 0.01, "PBEsol": 0.05}, {"member": "5 atoms", "note": "Its own record lists doubts.", "r²SCAN+rVV10": 0.01, "RPBE": 0.06, "PBEsol": 0.07}, {"member": "6 atoms", "note": "Its own record lists doubts.", "r²SCAN+rVV10": -0.03, "RPBE": 0.02, "PBEsol": 0.03}], "agreement": {"margin": 0.05, "all methods": {"on_each_member's_sign": {"agree": 0, "disagree": 0, "too_close_to_tell": 5}, "on_each_pair's_order": {"agree": 3, "disagree": 0, "too_close_to_tell": 7}}, "RPBE against r²SCAN+rVV10": {"on_each_member's_sign": {"agree": 0, "disagree": 0, "too_close_to_tell": 5}, "on_each_pair's_order": {"agree": 3, "disagree": 0, "too_close_to_tell": 7}, "mean_difference": 0.046, "mean_absolute_difference_as_percent_of_the_mean_size": null, "mean_absolute_difference_in_changes_between_members_as_percent_of_their_mean_size": null}, "PBEsol against r²SCAN+rVV10": {"on_each_member's_sign": {"agree": 0, "disagree": 0, "too_close_to_tell": 5}, "on_each_pair's_order": {"agree": 3, "disagree": 0, "too_close_to_tell": 7}, "mean_difference": 0.058, "mean_absolute_difference_as_percent_of_the_mean_size": null, "mean_absolute_difference_in_changes_between_members_as_percent_of_their_mean_size": null}}}, {"quantity": "energy per atom over the bulk metal, in eV", "methods_and_checks": ["Slab DFT in our DFT code, on the lowest flat and heaped clusters that a search with learned potentials and DFT found. Each semilocal method relaxed those, and any hybrid's or VASP's values are single points. A positive binding is a gain. One that breaks or much stretches a bond of the slab counts as reacted, and is used only where no other was found, or where most clusters react. A cluster is heaped if an atom sits on top of others, or stands over 1.2 Å above one and clearly further from the slab, so an upright one counts. Any other is called flat, and can be tilted, puckered or even three-dimensional. Either may be a saddle. This method missed our own marks against measurements. In r²SCAN+rVV10, dimers' binding on metals had a median error of 47% (0.09 eV; always guessing the measured median gives 34%), too strong in 6 of 14, with the right sign in 10 of 11 changes over 0.1 eV. Lone atoms' binding, nearly all on metals, had a median error of 26% (0.53 eV; always guessing the measured median gives 15%), too strong in 21 of 26, with the right sign in 48 of 62 changes over 0.1 eV. Whether the flat cluster of six is the lower gave the observed wetting in 50 of 59 pairs, and wrongly said 'wets' in 9 and 'does not wet' in 0, while guessing that metals alone are wetted gets 50. No nitride, silica or passivated face was among these. The search can miss a form's lowest cluster, and the slab, its mesh or a sheet's cell can be too small. A search of twice the effort from another seed, on 25 random pairs whose surface mostly stays intact, ended over 0.1 eV lower for 8 of 129 structures and as much higher for 1 (by at most 1.2 eV, or 11% of that one's binding against free atoms). It found 6 forms that the first hadn't, and missed 3. With a denser mesh (and a metal one layer thicker) or a wider sheet, the binding per atom of 12 clusters of four against free atoms moved by at most 0.09 eV (2%). Heaped less flat moved by at most 0.11 eV (10% of its mean size), but for one case whose new search missed the lowest heap, by 2.0 eV."], "members": [{"member": "2 atoms", "r²SCAN+rVV10": -0.52, "RPBE": -0.37, "PBEsol": -0.42}, {"member": "3 atoms", "r²SCAN+rVV10": -0.49, "RPBE": -0.36, "PBEsol": -0.41}, {"member": "4 atoms", "note": "Its own record lists doubts.", "r²SCAN+rVV10": -0.49, "RPBE": -0.37, "PBEsol": -0.43}, {"member": "5 atoms", "note": "Its own record lists doubts.", "r²SCAN+rVV10": -0.51, "RPBE": -0.38, "PBEsol": -0.44}, {"member": "6 atoms", "note": "Its own record lists doubts.", "r²SCAN+rVV10": -0.51, "RPBE": -0.38, "PBEsol": -0.45}], "agreement": {"margin": 0.04, "all methods": {"on_each_member's_sign": {"agree": 5, "disagree": 0}, "on_each_pair's_order": {"agree": 0, "disagree": 0, "too_close_to_tell": 10}}, "RPBE against r²SCAN+rVV10": {"on_each_member's_sign": {"agree": 5, "disagree": 0}, "on_each_pair's_order": {"agree": 0, "disagree": 0, "too_close_to_tell": 10}, "mean_difference": 0.132, "mean_absolute_difference_as_percent_of_the_mean_size": 26.2, "mean_absolute_difference_in_changes_between_members_as_percent_of_their_mean_size": null}, "PBEsol against r²SCAN+rVV10": {"on_each_member's_sign": {"agree": 5, "disagree": 0}, "on_each_pair's_order": {"agree": 0, "disagree": 0, "too_close_to_tell": 10}, "mean_difference": 0.074, "mean_absolute_difference_as_percent_of_the_mean_size": 14.7, "mean_absolute_difference_in_changes_between_members_as_percent_of_their_mean_size": null}}}, {"quantity": "heaped less flat, for the whole cluster (positive if flat is lower), in eV", "methods_and_checks": ["Slab DFT in our DFT code, on the lowest flat and heaped clusters that a search with learned potentials and DFT found. Each semilocal method relaxed those, and any hybrid's or VASP's values are single points. A positive binding is a gain. One that breaks or much stretches a bond of the slab counts as reacted, and is used only where no other was found, or where most clusters react. A cluster is heaped if an atom sits on top of others, or stands over 1.2 Å above one and clearly further from the slab, so an upright one counts. Any other is called flat, and can be tilted, puckered or even three-dimensional. Either may be a saddle. This method missed our own marks against measurements. In r²SCAN+rVV10, dimers' binding on metals had a median error of 47% (0.09 eV; always guessing the measured median gives 34%), too strong in 6 of 14, with the right sign in 10 of 11 changes over 0.1 eV. Lone atoms' binding, nearly all on metals, had a median error of 26% (0.53 eV; always guessing the measured median gives 15%), too strong in 21 of 26, with the right sign in 48 of 62 changes over 0.1 eV. Whether the flat cluster of six is the lower gave the observed wetting in 50 of 59 pairs, and wrongly said 'wets' in 9 and 'does not wet' in 0, while guessing that metals alone are wetted gets 50. No nitride, silica or passivated face was among these. The search can miss a form's lowest cluster, and the slab, its mesh or a sheet's cell can be too small. A search of twice the effort from another seed, on 25 random pairs whose surface mostly stays intact, ended over 0.1 eV lower for 8 of 129 structures and as much higher for 1 (by at most 1.2 eV, or 11% of that one's binding against free atoms). It found 6 forms that the first hadn't, and missed 3. With a denser mesh (and a metal one layer thicker) or a wider sheet, the binding per atom of 12 clusters of four against free atoms moved by at most 0.09 eV (2%). Heaped less flat moved by at most 0.11 eV (10% of its mean size), but for one case whose new search missed the lowest heap, by 2.0 eV."], "members": [{"member": "4 atoms", "note": "Its own record lists doubts.", "r²SCAN+rVV10": 1.47, "RPBE": 1.13, "PBEsol": 1.36}, {"member": "5 atoms", "note": "Its own record lists doubts.", "r²SCAN+rVV10": 1.09, "RPBE": 0.79, "PBEsol": 0.97}, {"member": "6 atoms", "note": "Its own record lists doubts.", "r²SCAN+rVV10": 1.03, "RPBE": 0.76, "PBEsol": 0.93}], "agreement": {"margin": 0.05, "all methods": {"on_each_member's_sign": {"agree": 3, "disagree": 0}, "on_each_pair's_order": {"agree": 2, "disagree": 0, "too_close_to_tell": 1}}, "RPBE against r²SCAN+rVV10": {"on_each_member's_sign": {"agree": 3, "disagree": 0}, "on_each_pair's_order": {"agree": 2, "disagree": 0, "too_close_to_tell": 1}, "mean_difference": -0.303, "mean_absolute_difference_as_percent_of_the_mean_size": 25.3, "mean_absolute_difference_in_changes_between_members_as_percent_of_their_mean_size": 15.9}, "PBEsol against r²SCAN+rVV10": {"on_each_member's_sign": {"agree": 3, "disagree": 0}, "on_each_pair's_order": {"agree": 2, "disagree": 0, "too_close_to_tell": 1}, "mean_difference": -0.11, "mean_absolute_difference_as_percent_of_the_mean_size": 9.2, "mean_absolute_difference_in_changes_between_members_as_percent_of_their_mean_size": 4.5}}}]}